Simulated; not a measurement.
{"series": "Ag clusters on Si(111), with one H on each top Si atom", "what_changes": "the number of atoms", "about": "These values are gathered from the members' own records, and the series may have further members that aren't given here. A pair of members is compared in the methods that have both. The methods disagree on it if two put it in opposite orders, each by more than any stated margin, and it's otherwise too close to tell if one is within that margin. Signs are counted likewise. A percentage is null where the mean size is within the margin. Agreement between methods doesn't show that they're right.", "quantities": [{"quantity": "heaped less flat, for the whole cluster (positive if flat is lower), in eV", "methods_and_checks": ["Slab DFT in our DFT code, on the lowest flat and heaped clusters that a search with learned potentials and DFT found. Each semilocal method relaxed those, and any hybrid's or VASP's values are single points. A positive binding is a gain. One that breaks or much stretches a bond of the slab counts as reacted, and is used only where no other was found, or where most clusters react. A cluster is heaped if an atom sits on top of others, or stands over 1.2 Å above one and clearly further from the slab, so an upright one counts. Any other is called flat, and can be tilted, puckered or even three-dimensional. Either may be a saddle. This method missed our own marks against measurements. In r²SCAN+rVV10, dimers' binding on metals had a median error of 47% (0.09 eV; always guessing the measured median gives 34%), too strong in 6 of 14, with the right sign in 10 of 11 changes over 0.1 eV. Lone atoms' binding, nearly all on metals, had a median error of 26% (0.53 eV; always guessing the measured median gives 15%), too strong in 21 of 26, with the right sign in 48 of 62 changes over 0.1 eV. Whether the flat cluster of six is the lower gave the observed wetting in 50 of 59 pairs, and wrongly said 'wets' in 9 and 'does not wet' in 0, while guessing that metals alone are wetted gets 50. No nitride, silica or passivated face was among these. The search can miss a form's lowest cluster, and the slab, its mesh or a sheet's cell can be too small. A search of twice the effort from another seed, on 25 random pairs whose surface mostly stays intact, ended over 0.1 eV lower for 8 of 129 structures and as much higher for 1 (by at most 1.2 eV, or 11% of that one's binding against free atoms). It found 6 forms that the first hadn't, and missed 3. With a denser mesh (and a metal one layer thicker) or a wider sheet, the binding per atom of 12 clusters of four against free atoms moved by at most 0.09 eV (2%). Heaped less flat moved by at most 0.11 eV (10% of its mean size), but for one case whose new search missed the lowest heap, by 2.0 eV."], "members": [{"member": "2 atoms", "r²SCAN+rVV10": -0.07, "PBEsol": 0.04, "rev-vdW-DF2": -0.18, "HSE06+D3(BJ)": -0.09}, {"member": "3 atoms", "note": "Its flat form's atoms differ in height by 1.1 Å, so that form isn't a level layer.", "r²SCAN+rVV10": -0.39, "PBEsol": -0.54, "rev-vdW-DF2": -0.24}, {"member": "5 atoms", "note": "Its flat form's atoms differ in height by 1.2 Å, so that form isn't a level layer. Its own record lists doubts.", "r²SCAN+rVV10": 0.03, "PBEsol": 0.06}, {"member": "6 atoms", "note": "A reacted structure lies 0.6 eV lower in r²SCAN+rVV10. Its own record lists doubts.", "r²SCAN+rVV10": -0.09, "PBEsol": 0.01, "rev-vdW-DF2": 0.0, "HSE06+D3(BJ)": -0.09}], "agreement": {"margin": 0.05, "all methods": {"on_each_member's_sign": {"agree": 1, "disagree": 0, "too_close_to_tell": 3}, "on_each_pair's_order": {"agree": 3, "disagree": 0, "too_close_to_tell": 3}}, "PBEsol against r²SCAN+rVV10": {"on_each_member's_sign": {"agree": 1, "disagree": 0, "too_close_to_tell": 3}, "on_each_pair's_order": {"agree": 3, "disagree": 0, "too_close_to_tell": 3}, "mean_difference": 0.0225, "mean_absolute_difference_as_percent_of_the_mean_size": 67.2, "mean_absolute_difference_in_changes_between_members_as_percent_of_their_mean_size": 66.4}, "rev-vdW-DF2 against r²SCAN+rVV10": {"on_each_member's_sign": {"agree": 2, "disagree": 0, "too_close_to_tell": 1}, "on_each_pair's_order": {"agree": 2, "disagree": 0, "too_close_to_tell": 1}, "mean_difference": 0.0433, "mean_absolute_difference_as_percent_of_the_mean_size": 63.6, "mean_absolute_difference_in_changes_between_members_as_percent_of_their_mean_size": 81.2}, "HSE06+D3(BJ) against r²SCAN+rVV10": {"on_each_member's_sign": {"agree": 2, "disagree": 0}, "on_each_pair's_order": {"agree": 0, "disagree": 0, "too_close_to_tell": 1}, "mean_difference": -0.01, "mean_absolute_difference_as_percent_of_the_mean_size": 12.5, "mean_absolute_difference_in_changes_between_members_as_percent_of_their_mean_size": null}}}, {"quantity": "binding of the last atom, against a lone adatom, in eV", "methods_and_checks": ["Slab DFT in our DFT code, on the lowest flat and heaped clusters that a search with learned potentials and DFT found. Each semilocal method relaxed those, and any hybrid's or VASP's values are single points. A positive binding is a gain. One that breaks or much stretches a bond of the slab counts as reacted, and is used only where no other was found, or where most clusters react. A cluster is heaped if an atom sits on top of others, or stands over 1.2 Å above one and clearly further from the slab, so an upright one counts. Any other is called flat, and can be tilted, puckered or even three-dimensional. Either may be a saddle. This method missed our own marks against measurements. In r²SCAN+rVV10, dimers' binding on metals had a median error of 47% (0.09 eV; always guessing the measured median gives 34%), too strong in 6 of 14, with the right sign in 10 of 11 changes over 0.1 eV. Lone atoms' binding, nearly all on metals, had a median error of 26% (0.53 eV; always guessing the measured median gives 15%), too strong in 21 of 26, with the right sign in 48 of 62 changes over 0.1 eV. Whether the flat cluster of six is the lower gave the observed wetting in 50 of 59 pairs, and wrongly said 'wets' in 9 and 'does not wet' in 0, while guessing that metals alone are wetted gets 50. No nitride, silica or passivated face was among these. The search can miss a form's lowest cluster, and the slab, its mesh or a sheet's cell can be too small. A search of twice the effort from another seed, on 25 random pairs whose surface mostly stays intact, ended over 0.1 eV lower for 8 of 129 structures and as much higher for 1 (by at most 1.2 eV, or 11% of that one's binding against free atoms). It found 6 forms that the first hadn't, and missed 3. With a denser mesh (and a metal one layer thicker) or a wider sheet, the binding per atom of 12 clusters of four against free atoms moved by at most 0.09 eV (2%). Heaped less flat moved by at most 0.11 eV (10% of its mean size), but for one case whose new search missed the lowest heap, by 2.0 eV."], "members": [{"member": "2 atoms", "r²SCAN+rVV10": 1.29, "PBEsol": 0.92, "rev-vdW-DF2": 1.43, "HSE06+D3(BJ)": 1.29}, {"member": "3 atoms", "note": "Its flat form's atoms differ in height by 1.1 Å, so that form isn't a level layer.", "r²SCAN+rVV10": 1.16, "PBEsol": 1.04, "rev-vdW-DF2": 0.93}, {"member": "4 atoms", "note": "A reacted structure lies 0.7 eV lower in r²SCAN+rVV10. Its own record lists doubts.", "r²SCAN+rVV10": 1.39, "PBEsol": 1.03, "rev-vdW-DF2": 1.48}, {"member": "5 atoms", "note": "Its flat form's atoms differ in height by 1.2 Å, so that form isn't a level layer. Its own record lists doubts.", "r²SCAN+rVV10": 1.4, "PBEsol": 1.18, "rev-vdW-DF2": 1.26}, {"member": "6 atoms", "note": "A reacted structure lies 0.6 eV lower in r²SCAN+rVV10. Its own record lists doubts.", "r²SCAN+rVV10": 2.0, "PBEsol": 1.6, "rev-vdW-DF2": 1.88}], "agreement": {"margin": 0.05, "all methods": {"on_each_member's_sign": {"agree": 5, "disagree": 0}, "on_each_pair's_order": {"agree": 5, "disagree": 3, "too_close_to_tell": 2}}, "PBEsol against r²SCAN+rVV10": {"on_each_member's_sign": {"agree": 5, "disagree": 0}, "on_each_pair's_order": {"agree": 7, "disagree": 1, "too_close_to_tell": 2}, "mean_difference": -0.294, "mean_absolute_difference_as_percent_of_the_mean_size": 20.3, "mean_absolute_difference_in_changes_between_members_as_percent_of_their_mean_size": 39.7}, "rev-vdW-DF2 against r²SCAN+rVV10": {"on_each_member's_sign": {"agree": 5, "disagree": 0}, "on_each_pair's_order": {"agree": 7, "disagree": 1, "too_close_to_tell": 2}, "mean_difference": -0.052, "mean_absolute_difference_as_percent_of_the_mean_size": 9.9, "mean_absolute_difference_in_changes_between_members_as_percent_of_their_mean_size": 54.2}}}, {"quantity": "energy per atom over the bulk metal, in eV", "methods_and_checks": ["Slab DFT in our DFT code, on the lowest flat and heaped clusters that a search with learned potentials and DFT found. Each semilocal method relaxed those, and any hybrid's or VASP's values are single points. A positive binding is a gain. One that breaks or much stretches a bond of the slab counts as reacted, and is used only where no other was found, or where most clusters react. A cluster is heaped if an atom sits on top of others, or stands over 1.2 Å above one and clearly further from the slab, so an upright one counts. Any other is called flat, and can be tilted, puckered or even three-dimensional. Either may be a saddle. This method missed our own marks against measurements. In r²SCAN+rVV10, dimers' binding on metals had a median error of 47% (0.09 eV; always guessing the measured median gives 34%), too strong in 6 of 14, with the right sign in 10 of 11 changes over 0.1 eV. Lone atoms' binding, nearly all on metals, had a median error of 26% (0.53 eV; always guessing the measured median gives 15%), too strong in 21 of 26, with the right sign in 48 of 62 changes over 0.1 eV. Whether the flat cluster of six is the lower gave the observed wetting in 50 of 59 pairs, and wrongly said 'wets' in 9 and 'does not wet' in 0, while guessing that metals alone are wetted gets 50. No nitride, silica or passivated face was among these. The search can miss a form's lowest cluster, and the slab, its mesh or a sheet's cell can be too small. A search of twice the effort from another seed, on 25 random pairs whose surface mostly stays intact, ended over 0.1 eV lower for 8 of 129 structures and as much higher for 1 (by at most 1.2 eV, or 11% of that one's binding against free atoms). It found 6 forms that the first hadn't, and missed 3. With a denser mesh (and a metal one layer thicker) or a wider sheet, the binding per atom of 12 clusters of four against free atoms moved by at most 0.09 eV (2%). Heaped less flat moved by at most 0.11 eV (10% of its mean size), but for one case whose new search missed the lowest heap, by 2.0 eV."], "members": [{"member": "2 atoms", "r²SCAN+rVV10": 1.9, "PBEsol": 1.7, "rev-vdW-DF2": 1.58}, {"member": "3 atoms", "note": "Its flat form's atoms differ in height by 1.1 Å, so that form isn't a level layer.", "r²SCAN+rVV10": 1.73, "PBEsol": 1.51, "rev-vdW-DF2": 1.51}, {"member": "4 atoms", "note": "A reacted structure lies 0.7 eV lower in r²SCAN+rVV10. Its own record lists doubts.", "r²SCAN+rVV10": 1.58, "PBEsol": 1.41, "rev-vdW-DF2": 1.34}, {"member": "5 atoms", "note": "Its flat form's atoms differ in height by 1.2 Å, so that form isn't a level layer. Its own record lists doubts.", "r²SCAN+rVV10": 1.49, "PBEsol": 1.32, "rev-vdW-DF2": 1.28}, {"member": "6 atoms", "note": "A reacted structure lies 0.6 eV lower in r²SCAN+rVV10. Its own record lists doubts.", "r²SCAN+rVV10": 1.33, "PBEsol": 1.2, "rev-vdW-DF2": 1.14}], "agreement": {"margin": 0.04, "all methods": {"on_each_member's_sign": {"agree": 5, "disagree": 0}, "on_each_pair's_order": {"agree": 10, "disagree": 0}}, "PBEsol against r²SCAN+rVV10": {"on_each_member's_sign": {"agree": 5, "disagree": 0}, "on_each_pair's_order": {"agree": 10, "disagree": 0}, "mean_difference": -0.178, "mean_absolute_difference_as_percent_of_the_mean_size": 11.1, "mean_absolute_difference_in_changes_between_members_as_percent_of_their_mean_size": 15.2}, "rev-vdW-DF2 against r²SCAN+rVV10": {"on_each_member's_sign": {"agree": 5, "disagree": 0}, "on_each_pair's_order": {"agree": 10, "disagree": 0}, "mean_difference": -0.236, "mean_absolute_difference_as_percent_of_the_mean_size": 14.7, "mean_absolute_difference_in_changes_between_members_as_percent_of_their_mean_size": 21.0}}}]}